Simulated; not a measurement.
{"formula": "Ra(HF2)2", "space_group": "Fddd", "property": "orbital make-up of the electronic states", "method": {"name": "r²SCAN, with Löwdin's projections of the states", "program": "our DFT code", "known_error": "In our tests on 61 crystals, our DFT code and VASP agreed within 0.05 eV on a centre and 1 point on a share nine times in ten, but another choice of orbitals often changes a share by 10 to 60% of itself, and typically moves a centre by 0.1 eV, or by 0.3 for an early metal's d and 0.7 for a metal's p."}, "notes": ["Our DFT code projects the states on free atoms' orbitals, made orthogonal by Löwdin's method, and our own script averages over energy, so counts and shares are approximate.", "A shell's centre is the mean energy of the middle 80% of its filled states, over all its element's atoms, and its marks are the means around their 10% and 90% points. Its count includes its share of the bonds, so a formally empty shell has one too.", "What a shell has below the lowest energy that is counted, as in the 2s bands of N, O and F, is left out, so its count can be short.", "Energies are from the valence-band top, and states are counted down to −12 eV. A shell may have gaps between its marks, so its centre is a mean and needn't be a level. Weight in a distant band can pull a mark far out, and the centre too.", "The shares of the highest filled and the lowest empty state are means over any states that are degenerate with them. Those within 0.3 eV can differ, since a flatter band nearby can outweigh that state.", "The empty d shell of Ra is projected on for the shares, and not for the counts.", "The d shell of Ra is wide enough to take in part of the neighbours' states, so its weight in the filled states can be too high.", "The values leave out spin–orbit coupling.", "The remaining notes are on the crystal's structure and ground state.", "Nearly all the compounds of Ra from which the hull is built are copies of like elements' compounds, so a missing competing phase is likelier than usual.", "The gap of a halide in r²SCAN is typically 25 to 35% too narrow, by our tests.", "With spin–orbit coupling a gap in r²SCAN is usually too narrow, so it needn't be nearer the real one than the gap without."], "caution": "Some of these results are doubtful; see the notes after them.", "structure": {"origin_choice": 2, "cell": {"a": 5.887, "b": 11.709, "c": 13.018}, "sites": [["Ra", "8a", 0.125, 0.125, 0.125], ["H", "16g", 0.125, 0.125, 0.4951], ["F", "32h", 0.0217, 0.312, 0.0032]], "relaxed_in": "r²SCAN", "starting_structure": "a guess, made by putting other elements into another crystal's structure, with its cell estimated from like compounds, by learned potentials and a fit to DFT's volumes"}, "values": {"filled_shells": {"H 1s": {"electrons_per_atom": 0.3, "centre_eV": -4.57, "lower_mark_eV": -5.6, "upper_mark_eV": -4.2}, "F 2p": {"electrons_per_atom": 5.7, "centre_eV": -0.96, "lower_mark_eV": -4.3, "upper_mark_eV": -0.2}}, "shares_within_0.3_eV_of_the_valence_band_top_percent": {"F 2p": 95, "the rest": 5}, "shares_within_0.3_eV_of_the_conduction_band_bottom_percent": {"H 1s": 6, "F 2p": 1, "the rest": 92}, "shares_of_the_highest_filled_state_percent": {"F 2p": 92, "the rest": 8}, "shares_of_the_lowest_empty_state_percent": {"H 1s": 6, "the rest": 94}}, "ground_state": {"method": "r²SCAN", "program": "our DFT code", "energy_above_hull_meV_per_atom": 0, "magnetic_order": "none"}, "notes_on_the_results": {"notes": ["The rest of the states lies in shells that aren't named, such as most elements' outer s, or in no orbital, as between the atoms. At the conduction-band bottom it is so large that the named shells are a poor description. Most metals' empty p shells aren't projected on, so their neighbours' counts and shares take in part of that weight."]}, "run_times": {"this_property": ["Our DFT code, r²SCAN single point with density of states, 2 runs (14 atoms, 5×5×5 k-mesh, 12×12×12 k-mesh for the density of states): 31 to 42 s each on 16 vCPUs (Intel Xeon).", "Of these, the runs added for the analysis of the shells (methods run: r²SCAN) used 11 vCPU-minutes.", "Of these, the runs added for the analysis of the band edges (methods run: r²SCAN) used 8.3 vCPU-minutes.", "A calculation may also rest on runs that weren't added for it."]}}